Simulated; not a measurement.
{"property": "wetting of a surface by a metal: the energies of its first pseudomorphic layers", "metal": "Zn", "substrate": "Cu(110)", "series": ["Whole layers on Cu(110), by the metal", "Whole layers of Zn, by the substrate"], "slab": "The slab was cut from the bulk crystal, and its lowest 3 atoms are held. Its cell has 11 atoms.", "method": "Plane-wave PAW DFT in our DFT code, with a dipole correction, a 19×13 k-mesh and 0.15 eV of Gaussian smearing, from which the energies are extrapolated to none. r²SCAN+rVV10 (cutoff 450 eV) chose the structures. PBEsol (420 eV), rev-vdW-DF2 (420 eV) and RPBE (420 eV) relaxed those again wherever they give a value, with no wider search. Each of these has its own lattice constant. r²SCAN+rVV10 in VASP (600 eV) gives single points on r²SCAN+rVV10's structures, for which two starts of the spins were tried. In our DFT code each final energy had a search for lower electronic states with collinear spins, which doesn't try every magnetic order. There is no spin–orbit, zero-point or thermal term, and no vibrations were calculated. The free atom is in each method's lowest state, which needn't be the real atom's.", "search": "Each layer has one atom in the face's smallest cell. It was relaxed from each deep hollow of the best stack so far. The stacks of two and three were also built whole on the clean slab, with each layer in either of its two deepest places, and relaxed. Each method then relaxed the best again from a shifted start with no symmetry, while the other places may be saddles. The buried layer began as the first, with its atom and the substrate's top one swapped. The face's smallest cell allows nothing with a longer period, such as a slightly denser or looser layer, a dislocation, a ripple, or an alloy or antiferromagnetic order within a layer, any of which could lie lower. The clean face is unreconstructed too, which favours wetting where the real one reconstructs.", "definitions": "A layer's energy is the best stack's with it less the best without it, for each atom, over the unstrained bulk metal. If the first is negative, a whole layer is lower than large islands on this bare surface, so the metal wets it in equilibrium. If it's positive, this pseudomorphic layer alone doesn't wet.", "known_errors": "This method missed our own mark against measurements. In r²SCAN+rVV10 the first layer's sign gave the observed growth in 29 of 35 pairs, and wrongly said 'wets' in 1 and 'does not wet' in 5, while guessing that metals alone are wetted gets 29. Most of the latter misses are cobalt's. Real growth needn't be in equilibrium, and no nitride or carbide was among those pairs. On twelve of their own faces, metals' layers, which should be zero, were within 0.04 eV of it (about 1% of their cohesive energies). The smallest cell can hold a layer that isn't stable. ", "layers'_energies_over_the_bulk_metal_eV": {"layer 1": {"r²SCAN+rVV10": -0.53, "PBEsol": -0.52, "rev-vdW-DF2": -0.49, "RPBE": -0.43}, "layer 2": {"r²SCAN+rVV10": -0.01, "PBEsol": -0.01, "rev-vdW-DF2": -0.02, "RPBE": -0.01}, "layer 3": {"r²SCAN+rVV10": -0.04, "PBEsol": -0.04, "rev-vdW-DF2": -0.04, "RPBE": -0.03}}, "agreement_on_the_sign": {"layer 1": "all 4 methods agree", "layer 2": "too close to tell, as a value is within 0.04 eV of zero", "layer 3": "too close to tell, as a value is within 0.04 eV of zero"}, "first_layer's_change_of_the_surface_energy_J_per_m2": {"r²SCAN+rVV10": -0.95, "PBEsol": -0.93, "rev-vdW-DF2": -0.85, "RPBE": -0.72}, "first_layer's_binding_against_free_atoms_eV": {"r²SCAN+rVV10": 2.22, "PBEsol": 2.1, "rev-vdW-DF2": 1.59, "RPBE": 1.17, "r²SCAN+rVV10 in VASP": 2.2}, "first_layer_buried_under_the_substrate's_top_layer_over_lying_on_it_eV": {"r²SCAN+rVV10": 0.24, "PBEsol": 0.24, "rev-vdW-DF2": 0.24, "RPBE": 0.2, "r²SCAN+rVV10 in VASP": 0.24}, "free_atom's_unpaired_electrons": {"r²SCAN+rVV10": 0.0, "PBEsol": 0.0, "rev-vdW-DF2": 0.0, "RPBE": 0.0, "r²SCAN+rVV10 in VASP": 0.0}, "bulk_metal_cohesive_energy_eV": {"r²SCAN+rVV10": 1.69, "PBEsol": 1.58, "rev-vdW-DF2": 1.1, "RPBE": 0.74}, "in_r²SCAN+rVV10": {"surface_cell_ang": [[2.518, 0.0], [0.0, 3.561]], "bulk_metal": "hcp, with a = 2.594 Å and c = 4.880 Å", "principal_strains_of_the_layers_percent": {"against fcc (110) at the same volume per atom": [-7.4, -7.4]}, "clean_slab": {"work_function_eV": 4.39}, "with 1 layer": {"neighbours_beneath_from_the_first_layer_up": ["4 Cu at 2.49 Å and 1 Cu at 2.55 Å, and straight above Cu at a depth of 2.55 Å"], "bader_charges_from_the_first_layer_up_e": [0.13], "Hirshfeld_moments_from_the_first_layer_up_muB": [0.0], "work_function_eV": 4.16, "atoms_ang": ["Cu 0.000 0.000 2.000", "Cu 1.259 1.780 3.259", "Cu 0.000 0.000 4.518", "Cu 1.259 1.780 5.775", "Cu 0.000 0.000 7.041", "Cu 1.259 1.780 8.293", "Cu 0.000 0.000 9.566", "Cu 1.259 1.780 10.807", "Cu 0.000 0.000 12.094", "Cu 1.259 1.780 13.309", "Cu 0.000 0.000 14.648", "Zn 1.259 1.780 15.860"]}, "with 2 layers": {"neighbours_beneath_from_the_first_layer_up": ["4 Cu at 2.57 Å and 1 Cu at 2.61 Å, and straight above Cu at a depth of 2.61 Å", "4 Zn at 2.63 Å and 1 Cu at 2.82 Å, and straight above Cu at a depth of 2.82 Å"], "bader_charges_from_the_first_layer_up_e": [0.06, 0.04], "Hirshfeld_moments_from_the_first_layer_up_muB": [0.0, 0.0], "work_function_eV": 4.57, "atoms_ang": ["Cu 0.000 0.000 2.000", "Cu 1.259 1.780 3.259", "Cu 0.000 0.000 4.518", "Cu 1.259 1.780 5.775", "Cu 0.000 0.000 7.041", "Cu 1.259 1.780 8.294", "Cu 0.000 0.000 9.566", "Cu 1.258 1.780 10.818", "Cu -0.001 0.000 12.087", "Cu 1.258 1.780 13.345", "Cu -0.001 0.000 14.608", "Zn 1.258 1.780 15.960", "Zn 2.517 3.561 17.433"]}, "with 3 layers": {"neighbours_beneath_from_the_first_layer_up": ["4 Cu at 2.55 Å and 1 Cu at 2.59 Å, and straight above Cu at a depth of 2.59 Å", "4 Zn at 2.68 Å and 1 Cu at 2.87 Å, and straight above Cu at a depth of 2.87 Å", "4 Zn at 2.64 Å and 1 Zn at 3.04 Å, and straight above Zn at a depth of 3.04 Å"], "bader_charges_from_the_first_layer_up_e": [0.08, -0.02, 0.04], "Hirshfeld_moments_from_the_first_layer_up_muB": [0.0, 0.0, 0.0], "work_function_eV": 4.52, "atoms_ang": ["Cu 0.000 0.000 2.000", "Cu 1.259 1.780 3.259", "Cu 0.000 0.000 4.518", "Cu 1.259 1.780 5.776", "Cu 0.000 0.000 7.039", "Cu 1.258 1.780 8.296", "Cu -0.001 0.000 9.557", "Cu 1.258 1.780 10.817", "Cu -0.001 0.000 12.075", "Cu 1.257 1.780 13.337", "Cu -0.002 0.000 14.602", "Zn 1.257 1.780 15.922", "Zn 2.516 3.561 17.472", "Zn 3.775 5.341 18.963"]}, "with the buried layer": {"top_atoms_ang": ["Cu 0.000 0.000 12.091", "Cu 1.259 1.780 13.323", "Zn 0.000 0.000 14.711", "Cu 1.259 1.780 15.867"]}}, "run_times": ["r²SCAN+rVV10 relaxation of a bulk metal in our DFT code, 2 runs (1 to 2 atoms): 8 to 10 s each on 8 vCPUs (AMD EPYC).", "r²SCAN+rVV10 relaxation of a clean slab in our DFT code (11 atoms): 84 s on 16 vCPUs (AMD EPYC).", "r²SCAN+rVV10 relaxation of whole layers, with the search for lower states, in our DFT code, 17 runs (12 to 14 atoms): 184 to 879 s each on 8 vCPUs (AMD EPYC, Intel Xeon).", "r²SCAN+rVV10 relaxation of whole layers from a shifted start, with no symmetry, in our DFT code, 5 runs (12 to 14 atoms): 78 to 224 s each on 8 vCPUs (AMD EPYC, Intel Xeon).", "PBEsol relaxation of a bulk metal in our DFT code, 2 runs (1 to 2 atoms): 7 to 8 s each on 8 vCPUs (AMD EPYC).", "PBEsol relaxation of a clean slab in our DFT code (11 atoms): 15 s on 16 vCPUs (AMD EPYC).", "PBEsol relaxation of whole layers, with the search for lower states, in our DFT code, 4 runs (12 to 14 atoms): 84 to 97 s each on 8 vCPUs (AMD EPYC).", "PBEsol relaxation of whole layers from a shifted start, with no symmetry, in our DFT code, 4 runs (12 to 14 atoms): 52 to 71 s each on 8 vCPUs (AMD EPYC).", "rev-vdW-DF2 relaxation of a bulk metal in our DFT code, 2 runs (1 to 2 atoms): 8 to 12 s each on 8 vCPUs (AMD EPYC).", "rev-vdW-DF2 relaxation of a clean slab in our DFT code (11 atoms): 16 s on 16 vCPUs (AMD EPYC).", "rev-vdW-DF2 relaxation of whole layers, with the search for lower states, in our DFT code, 4 runs (12 to 14 atoms): 101 to 121 s each on 8 vCPUs (AMD EPYC).", "rev-vdW-DF2 relaxation of whole layers from a shifted start, with no symmetry, in our DFT code, 4 runs (12 to 14 atoms): 57 to 75 s each on 8 vCPUs (AMD EPYC).", "RPBE relaxation of a bulk metal in our DFT code, 2 runs (1 to 2 atoms): 6 to 8 s each on 8 vCPUs (AMD EPYC).", "RPBE relaxation of a clean slab in our DFT code (11 atoms): 14 s on 16 vCPUs (AMD EPYC).", "RPBE relaxation of whole layers, with the search for lower states, in our DFT code, 4 runs (12 to 14 atoms): 96 to 111 s each on 8 vCPUs (AMD EPYC).", "RPBE relaxation of whole layers from a shifted start, with no symmetry, in our DFT code, 4 runs (12 to 14 atoms): 57 to 81 s each on 8 vCPUs (AMD EPYC).", "r²SCAN+rVV10 single point of a clean slab, with the search for lower states, in our DFT code (11 atoms): 66 s on 16 vCPUs (AMD EPYC).", "r²SCAN+rVV10 states of a free atom in our DFT code (1 atoms): 23 s on 8 vCPUs (AMD EPYC).", "PBEsol single point of a clean slab, with the search for lower states, in our DFT code (11 atoms): 39 s on 16 vCPUs (AMD EPYC).", "PBEsol states of a free atom in our DFT code (1 atoms): 11 s on 8 vCPUs (AMD EPYC).", "rev-vdW-DF2 single point of a clean slab, with the search for lower states, in our DFT code (11 atoms): 42 s on 16 vCPUs (AMD EPYC).", "rev-vdW-DF2 states of a free atom in our DFT code (1 atoms): 14 s on 8 vCPUs (AMD EPYC).", "RPBE single point of a clean slab, with the search for lower states, in our DFT code (11 atoms): 42 s on 16 vCPUs (AMD EPYC).", "RPBE states of a free atom in our DFT code (1 atoms): 7 s on 8 vCPUs (AMD EPYC)."]}